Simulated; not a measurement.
{"subject": "Segregation of Cu to the (11-23)[1-100] symmetric tilt boundary of Ru (hcp)", "series": ["Guests at the (11-23)[1-100] symmetric tilt boundary of Ru (hcp), in which the guest changes", "Cu at the grain boundaries of Ru (hcp), in which the boundary changes", "Cu at the (11-23)[1-100] symmetric tilt boundary of hcp metals, in which the host changes"], "method": "Plane-wave PAW r²SCAN, at a cutoff of 450 eV, with no spin–orbit coupling, zero-point energy or entropy. The periodic cell has 156 sites and one guest for every 0.83 nm² of the boundary, 9.2 Å from its images. Its size is fixed, and its second boundary, whose atoms are held, is 13.0 Å away. The learned potential PET-MAD proposed forms at the boundary from 23 starts. r²SCAN relaxed 6 of those forms, mostly the likeliest to be lowest. The perfect crystal, in a cell of 96 sites, was searched likewise. The starts had the guest both on sites and in holes, and an atom that it replaces goes to the perfect crystal. A guest beside a vacancy wasn't tried, and a large one may lie lower there. Relaxations ran to 0.015 eV/Å, looser than the program's default, on 4 k-points with a Gaussian smearing of 0.25 eV. Each energy is a single point on 25 k-points, at a smearing of 0.15 eV, with a search for lower electronic states, extrapolated to no smearing. In those the program solves a few k-points and interpolates to the rest, which isn't its default, and the search's trials take a coarser mesh. The other cells' meshes are about as dense. The other methods are such single points on r²SCAN's lowest structures, scaled to their own volume of Ru: PBEsol (360 eV, lengths × 0.9954) and RPBE (360 eV, lengths × 1.0116). Neighbours are an element's atoms up to 1.25 times as far as its nearest. A segregation energy is a form's energy less that of the guest's lowest form in the perfect crystal, so a negative one means that the boundary binds it. Whether the guest would dissolve or precipitate isn't tested.", "known_errors": "In our tests on 14 cases in metals, twice the area moved the lowest segregation energy by 0.04 eV on average (6% of the mean size, and at most 0.20 eV), and the change in the work of separation by 0.05 eV on average (5% of the mean size, and at most 0.39 eV). Harder searches on other potentials found a form over 0.05 eV lower, in the bulk or at the boundary, in none of 40 random cases, and on the faces in 1 of 40.", "lab_check": "This sort missed its lab check, of segregation energies in metals. Differences between guests' enthalpies in one metal were off by 0.43 eV, or 139% of their measured size. The median of three of our higher-energy boundaries stood for a polycrystal. Ours is the lowest site's energy at 0 K, while a measurement is made hot, and averages over many sites.", "clean_boundary": {"method": "r²SCAN", "crystal": "hcp", "disorientation_deg": 87.18, "energy_J_m2": 1.886, "excess_volume_A": 0.29, "work_of_separation_J_m2": 5.13, "roomiest_hole_radius_A": 2.09, "roomiest_hole_radius_in_the_bulk_A": 1.89, "repeat_in_coincidence_cells": 1, "found_by": "A search of 1,621 trials on interatomic potentials, ranked by the learned PET-MAD, varied the grains' slide, the boundary's number of atoms and its repeat, at the crystal's composition. r²SCAN relaxed the lowest candidates, and this is the lowest of those that ended soundly, or the simplest that ties with it."}, "in_the_perfect_crystal": [{"form": "in place of Ru", "r²SCAN": {"site_without_the_guest": {"neighbours": "12 Ru at a mean 2.67 Å", "Voronoi_volume_A3": 13.5}, "guest_to_neighbours_A": {"Ru": [2.65, 2.65, 2.65, 2.65, 2.65, 2.65, 2.71, 2.71, 2.71, 2.71, 2.71, 2.71]}, "guest_Voronoi_volume_A3": 13.6, "largest_move_of_the_host_A": 0.02, "guest_Bader_charge_e": 0.07}}], "at_the_boundary": [{"form": "in place of Ru, on the plane (the roomiest site)", "such_places_per_nm2": 3.63, "r²SCAN": {"site_without_the_guest": {"neighbours": "12 Ru at a mean 2.77 Å", "Voronoi_volume_A3": 15.4}, "guest_to_neighbours_A": {"Ru": [2.64, 2.64, 2.66, 2.66, 2.77, 2.77, 2.81, 2.81, 2.83, 2.84, 2.92, 2.92]}, "guest_Voronoi_volume_A3": 15.4, "largest_move_of_the_host_A": 0.06, "guest_Bader_charge_e": 0.1}}, {"form": "in place of Ru, 0.6 Å from the plane", "such_places_per_nm2": 7.26, "r²SCAN": {"site_without_the_guest": {"neighbours": "10 Ru at a mean 2.67 Å", "Voronoi_volume_A3": 14.6}, "guest_to_neighbours_A": {"Ru": [2.53, 2.53, 2.54, 2.57, 2.65, 2.66, 2.71, 2.78, 2.79, 2.87]}, "guest_Voronoi_volume_A3": 14.7, "largest_move_of_the_host_A": 0.07, "guest_Bader_charge_e": 0.07}}, {"form": "in place of Ru, 1.2 Å from the plane", "such_places_per_nm2": 7.26, "r²SCAN": {"site_without_the_guest": {"neighbours": "10 Ru at a mean 2.65 Å", "Voronoi_volume_A3": 14.2}, "guest_to_neighbours_A": {"Ru": [2.46, 2.57, 2.58, 2.59, 2.6, 2.63, 2.65, 2.68, 2.68, 3.05]}, "guest_Voronoi_volume_A3": 14.2, "largest_move_of_the_host_A": 0.08, "guest_Bader_charge_e": 0.03}}, {"form": "in place of Ru, 1.7 Å from the plane", "such_places_per_nm2": 7.26, "r²SCAN": {"site_without_the_guest": {"neighbours": "11 Ru at a mean 2.66 Å", "Voronoi_volume_A3": 13.8}, "guest_to_neighbours_A": {"Ru": [2.55, 2.59, 2.6, 2.62, 2.62, 2.63, 2.63, 2.65, 2.67, 2.74, 2.91]}, "guest_Voronoi_volume_A3": 13.8, "largest_move_of_the_host_A": 0.1, "guest_Bader_charge_e": 0.05}}, {"form": "in place of Ru, 3.1 Å from the plane", "such_places_per_nm2": 7.26, "r²SCAN": {"site_without_the_guest": {"neighbours": "12 Ru at a mean 2.68 Å", "Voronoi_volume_A3": 13.6}, "guest_to_neighbours_A": {"Ru": [2.59, 2.63, 2.63, 2.64, 2.64, 2.66, 2.67, 2.7, 2.7, 2.73, 2.76, 2.77]}, "guest_Voronoi_volume_A3": 13.5, "largest_move_of_the_host_A": 0.09, "guest_Bader_charge_e": 0.07}}, {"form": "in place of Ru, 3.6 Å from the plane (the tightest site)", "such_places_per_nm2": 7.26, "r²SCAN": {"site_without_the_guest": {"neighbours": "12 Ru at a mean 2.67 Å", "Voronoi_volume_A3": 13.4}, "guest_to_neighbours_A": {"Ru": [2.62, 2.62, 2.62, 2.65, 2.65, 2.65, 2.66, 2.69, 2.69, 2.7, 2.75, 2.76]}, "guest_Voronoi_volume_A3": 13.4, "largest_move_of_the_host_A": 0.05, "guest_Bader_charge_e": 0.07}}], "cohesion": {"method": "The cell is parted at the weakest cut that was found for the clean boundary (others may be as weak) by 13 Å of vacuum, with a dipole correction, and relaxed. The change in the work of separation is the guest's energy on the faces less that in its lowest form at the boundary (Rice and Wang's measure), so a positive one strengthens it and a negative one embrittles it. This is ideal brittle parting, with no plasticity, and it matters only as far as the guest gathers there. r²SCAN relaxed 3 of the potential's forms on the faces.", "lab_check": "This sort passed its lab check, of the sign of a guest's effect on cohesion in metals. Most of those measurements are loose, and the size of the change is unchecked.", "doubts": ["Some of these results are doubtful; see the notes after them."], "with_the_guest_in_its_lowest_form_on_or_just_under_either_face": {"form": "added, 0.5 Å beyond the outermost plane of a face", "r²SCAN": {"guest_to_neighbours_A": {"Ru": [2.54, 2.55, 2.58, 2.62, 2.66, 2.71]}, "largest_move_of_the_host_A": 0.07, "guest_Bader_charge_e": 0.0, "change_in_work_function_eV": 0.06, "segregation_energy_eV": -1.48}, "change_in_work_of_separation_eV_per_guest": {"r²SCAN": -0.79, "PBEsol": -0.92, "RPBE": -0.8}, "at_this_coverage": {"r²SCAN": {"J_m2": -0.15, "percent_of_the_clean_work": -3.0}}, "agreement": "The methods agree on the sign. In r²SCAN, PBEsol and RPBE it lowers the work of separation of the boundary. They span 0.13 eV, or 14% of the largest."}, "with_the_guest_left_where_that_cut_finds_it": {"form": "in place of Ru, in the outermost plane of a face", "r²SCAN": {"site_without_the_guest": {"neighbours": "6 Ru at a mean 2.59 Å"}, "guest_to_neighbours_A": {"Ru": [2.54, 2.55, 2.59, 2.63, 2.67, 2.73]}, "largest_move_of_the_host_A": 0.05, "guest_Bader_charge_e": 0.02, "change_in_work_function_eV": 0.03, "segregation_energy_eV": -1.48}, "change_in_work_of_separation_eV_per_guest": {"r²SCAN": -0.79, "PBEsol": -0.91, "RPBE": -0.8}, "at_this_coverage": {"r²SCAN": {"J_m2": -0.15, "percent_of_the_clean_work": -3.0}}, "agreement": "The methods agree on the sign. In r²SCAN, PBEsol and RPBE it lowers the work of this parting, which isn't the easiest. They span 0.12 eV, or 13% of the largest."}, "notes_on_the_results": {"doubts": ["In r²SCAN, on the faces, the cell without the guest is magnetic, which may be an artefact."]}}, "structure": {"about": "The lowest form at the boundary, relaxed in r²SCAN, in Å, from the guest outwards. The boundary is normal to z.", "cell": [[7.025, -5.884, 0.0], [7.025, 5.884, 0.0], [0.0, 0.0, 26.038]], "atoms": "Cu 0.00 0.00 0.00; Ru -1.34 1.54 1.68; Ru 1.33 1.55 -1.68; Ru 2.19 -0.95 -1.17; Ru -2.19 -0.96 1.17; Ru -0.20 -1.84 -2.06; Ru 0.20 -1.84 2.06; Ru -0.99 0.66 -2.55; Ru 0.99 0.66 2.55; Ru 1.12 2.52 0.63; Ru -1.13 2.53 -0.62; Ru -2.49 -0.95 -1.20; Ru 2.49 -0.96 1.20; Ru 1.20 -3.35 -0.59; Ru -1.20 -3.36 0.60; Ru 1.35 -0.31 -3.59; Ru -1.36 -0.31 3.59; Ru 3.31 1.53 1.69; Ru -3.32 1.54 -1.69; Ru 0.20 3.11 3.08; Ru -0.21 3.12 -3.08; Ru -3.55 2.51 0.59; Ru 3.55 2.52 -0.59; Ru 3.68 0.65 -2.54; Ru -3.68 0.65 2.54; Ru 2.15 -2.77 -3.08; Ru -2.15 -2.77 3.08; Ru 4.71 0.05 0.02; Ru -4.72 0.06 -0.03; Ru -0.98 -4.35 -1.68; Ru 0.98 -4.36 1.68; Ru -0.98 -1.23 -4.55; Ru 0.98 -1.23 4.55; Ru -2.54 -2.78 -3.08; Ru 2.54 -2.78 3.09; Ru 3.33 -0.31 3.60; Ru -3.33 -0.31 -3.60; Ru 0.12 4.93 1.21; Ru -0.12 4.93 -1.21; Ru -2.16 2.17 4.07; Ru 2.15 2.18 -4.07; Ru -0.20 1.25 -5.03; Ru 0.20 1.24 5.03; Ru 4.49 -1.80 -2.02; Ru -4.49 -1.80 2.02; Ru 2.52 2.17 4.08; Ru -2.53 2.18 -4.08; Ru -0.18 -3.69 -4.06; Ru 0.18 -3.70 4.07; Ru 4.85 -1.81 2.03; Ru -4.86 -1.80 -2.03; Ru 3.71 -1.23 -4.53; Ru -3.71 -1.23 4.53; Ru 1.37 -2.17 -5.53; Ru -1.37 -2.17 5.53; Ru 5.67 0.65 2.56; Ru -5.67 0.65 -2.56; Ru 2.16 0.31 -6.01; Ru -2.16 0.30 6.01; Ru -2.53 0.30 -6.02; Ru 2.53 0.30 6.02; Ru -1.36 4.66 4.54; Ru 1.36 4.66 -4.54; Ru 0.97 3.71 5.53; Ru -0.97 3.71 -5.53; Ru -3.32 -2.17 -5.53; Ru 3.31 -2.18 5.53; Ru 4.48 1.25 -5.03; Ru -4.49 1.24 5.03; Ru -0.18 -0.62 -7.00; Ru 0.18 -0.62 7.00; Ru 6.04 -0.31 -3.59; Ru -6.04 -0.31 3.59; Ru 4.88 1.24 5.03; Ru -4.88 1.25 -5.03; Ru -1.37 2.78 6.50; Ru 1.37 2.78 -6.50; Ru -0.97 -3.10 -6.51; Ru 0.97 -3.10 6.51; Ru -0.96 1.86 -7.49; Ru 0.97 1.86 7.49; Ru 3.32 2.79 6.51; Ru -3.32 2.79 -6.51; Ru -0.19 -5.58 -6.02; Ru 0.19 -5.59 6.02; Ru 4.50 -0.62 -7.00; Ru -4.50 -0.62 7.00; Ru 2.15 -1.55 -7.98; Ru -2.15 -1.56 7.98; Ru -2.53 -1.55 -7.98; Ru 2.53 -1.56 7.98; Ru -4.87 -0.62 -7.00; Ru 4.87 -0.62 7.00; Ru -3.72 1.85 7.49; Ru 3.72 1.86 -7.48; Ru 1.38 -4.02 -7.49; Ru -1.38 -4.03 7.49; Ru 1.38 0.91 -8.47; Ru -1.37 0.91 8.47; Ru 0.19 4.33 7.99; Ru -0.19 4.33 -7.98; Ru -3.31 0.91 -8.48; Ru 3.31 0.91 8.48; Ru -0.17 -2.49 -8.94; Ru 0.17 -2.49 8.94; Ru -0.97 0.00 -9.42; Ru 0.97 0.00 9.42; Ru -2.17 3.39 8.94; Ru 2.17 3.39 -8.94; Ru -0.97 -4.97 -8.48; Ru 0.97 -4.97 8.48; Ru -2.51 3.39 -8.94; Ru 2.52 3.39 8.94; Ru -3.71 0.00 9.42; Ru 3.71 0.00 -9.42; Ru -0.18 2.45 -9.94; Ru 0.18 2.45 9.94; Ru 1.37 -0.97 -10.46; Ru -1.37 -0.97 10.46; Ru -2.16 -3.43 9.94; Ru 2.16 -3.43 -9.94; Ru -2.52 -3.43 -9.94; Ru 2.53 -3.43 9.94; Ru -5.65 0.00 -9.42; Ru 5.66 0.00 9.42; Ru -3.31 -0.97 -10.46; Ru 3.31 -0.97 10.46; Ru 2.17 1.50 -10.98; Ru -2.17 1.49 10.99; Ru -2.51 1.50 -10.98; Ru 2.51 1.49 10.99; Ru -0.95 -1.85 -11.33; Ru 0.95 -1.85 11.33; Ru -0.97 4.91 -10.46; Ru 0.97 4.91 10.46; Ru -0.11 0.64 -11.81; Ru 0.11 0.64 11.81; Ru -0.17 -4.39 -10.98; Ru 0.17 -4.39 10.99; Ru -3.74 -1.85 11.33; Ru 3.74 -1.85 -11.33; Ru -1.39 4.04 11.33; Ru 1.40 4.04 -11.33; Ru -4.57 0.64 11.81; Ru 4.57 0.64 -11.81; Ru -4.79 0.64 -11.81; Ru 4.80 0.64 11.81; Ru -1.21 -2.85 12.44; Ru 1.21 -2.85 -12.44; Ru -1.13 3.03 -12.44; Ru 1.14 3.03 12.44; Ru -3.47 -2.85 -12.44; Ru 3.48 -2.85 12.44; Ru -2.34 -0.38 13.02; Ru 2.34 -0.38 13.02; Ru 0.00 5.51 13.02"}, "run_times": ["relaxations with the learned potential PET-MAD, which propose the guest's sites, 3 runs (96 to 156 atoms): 105 to 236 s each on 16 vCPUs (AMD EPYC, Intel Xeon).", "r²SCAN relaxation, 11 runs (96 to 156 atoms): 79 to 708 s each on 8 vCPUs (AMD EPYC, Intel Xeon).", "r²SCAN single point, with a search for lower electronic states, in the DFT code, 2 runs (96 atoms): 659 to 863 s each on 8 vCPUs (AMD EPYC).", "PBEsol stresses of the perfect crystal, for its lattice, in the DFT code (2 atoms): 13 s on 16 vCPUs (AMD EPYC).", "PBEsol single point, with a search for lower electronic states, in the DFT code, 2 runs (96 atoms): 295 to 417 s each on 8 vCPUs (AMD EPYC).", "RPBE stresses of the perfect crystal, for its lattice, in the DFT code (2 atoms): 13 s on 16 vCPUs (AMD EPYC).", "RPBE single point, with a search for lower electronic states, in the DFT code, 2 runs (96 atoms): 255 to 420 s each on 8 vCPUs (AMD EPYC).", "r²SCAN single point, with a search for lower electronic states, in the DFT code, 7 runs (156 atoms): 1,541 to 1,876 s each on 16 vCPUs (AMD EPYC, Intel Xeon).", "PBEsol single point, with a search for lower electronic states, in the DFT code, 5 runs (156 to 157 atoms): 25 to 39 s each on one H200.", "RPBE single point, with a search for lower electronic states, in the DFT code, 5 runs (156 to 157 atoms): 26 to 47 s each on one H200.", "r²SCAN relaxation, 5 runs (156 to 157 atoms): 37 to 45 s each on one H200.", "r²SCAN single point, with a search for lower electronic states, in the DFT code, 3 runs (156 to 157 atoms): 181 to 240 s each on one H200."]}